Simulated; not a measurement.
{"formula": "Y3Ag2Si3", "space_group": "Cmcm", "property": "Bader charges", "method": {"name": "r²SCAN, with Bader's analysis of the density", "program": "our DFT code", "known_error": "In our tests on over 100 crystals, our DFT code's and VASP's mean charges of an element differed by 0.01 e in the median, and by about 0.3 e at most, in perchlorates, where our DFT code's match a calculation with all the electrons."}, "notes": ["Sites are numbered by element in the order of the structure's list, and are given only where an element's atoms differ by 0.05 e or more.", "A Bader charge is not an oxidation state: in a salt it's usually smaller, and in an alloy it also counts how the atoms share the space.", "Our own script averages the atoms' charges, and gives any maximum of the density on a bond between two like atoms of a non-metal or metalloid to those atoms.", "Electrons between the atoms, as in an electride, count as an atom's unless the density has a maximum there.", "The remaining notes are on the crystal's structure and ground state.", "r²SCAN can give a metal moments that are too large, or that the real one lacks, and can choose the wrong order."], "caution": "The crystal's structure or ground state is in some doubt; see the notes after the results.", "values": {"mean_charges_e": {"Y": 1.56, "Ag": -0.63, "Si": -1.14}, "charges_of_unlike_sites_e": {"Si1": -1.67, "Si2": -0.87}, "mean_basin_volumes_Å3": {"Y": 16.9, "Ag": 21.3, "Si": 23.6}}, "structure": {"cell": {"a": 4.238, "b": 11.011, "c": 14.055}, "sites": [["Y", "4c", 0, 0.1377, 0.25], ["Y", "8f", 0, 0.4255, 0.1179], ["Ag", "8f", 0, 0.2821, 0.5814], ["Si", "4c", 0, 0.8362, 0.25], ["Si", "8f", 0, 0.0926, 0.0437]], "relaxed_in": "r²SCAN", "starting_structure": "a guess, made by putting other elements into a known structure and scaling its cell"}, "ground_state": {"method": "r²SCAN", "program": "our DFT code", "energy_above_hull_meV_per_atom": 43, "magnetic_order": "ferromagnetic", "kind_of_order_is_decided_in_this_method": false}, "notes_on_the_results": {"notes": ["The remaining notes are on the crystal's structure and ground state.", "The crystal's relaxation moved far from the starting structure.", "The magnetic order is undecided, since the lowest states are too close to rank with confidence."]}, "run_times": {"this_property": ["Our DFT code, r²SCAN single point with Bader charges (16 atoms, 288 k-points, spin-polarised): 42 s on 16 vCPUs (AMD EPYC)."]}}